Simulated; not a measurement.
{"material": "Pm-3m YbIn(100) on P4/nmm SmSF(001)", "family": "metals on semiconductors and insulators", "design": {"substrate": "SmSF", "film": "YbIn", "fit": 1}, "method": "One abrupt interface between two stoichiometric slabs in vacuum, at 0 K, with the film strained to the substrate. Indices are on the axes of each space group's standard setting. Each crystal was relaxed beforehand in r²SCAN+rVV10 in VASP. The learned potential PET-MAD ranked its faces and endings, and with D3 chose the arrangement, and but for magnetic metals and some other magnets set the film's thinning and inner displacements and each slab's far face, which DFT holds as they are. r²SCAN+rVV10 in our DFT code (PAW, 480 eV, dipole correction) relaxed up to 6 Å on each side of the interface, and the same atoms of each slab alone, for up to three pairs of endings. The values are those of the pair with the highest work of separation less the cost of its two cuts, which is the potential's less what the bare slabs gain in DFT. Band edges are those of the unstrained bulk crystals in HSE06, plus any spin–orbit shift from r²SCAN in VASP, lined up by the atoms' potentials in each slab's middle, and followed to the interface along any field there.", "check_against_measurements": {"summary": "The barriers were compared with published measurements on 249 pairs, whatever face was measured and with a pair's two barriers related by its measured gap, and were 0.45 eV off for electrons and 0.53 for holes (root mean square), with the largest misses on wide gaps. Their differences between two substrates under one metal beat predicting none, though for electrons only narrowly without the gaps of over 5 eV, but those between two metals on one substrate didn't: they were 0.44 eV off against 0.38, though 70% of those measured at 0.2 eV or more had the right sign. The works were compared with those of 62 pairs, mostly from liquid drops on ceramics or glass and then raised by 28% (the median by which the solid metals' calculated surface energies exceed their liquids' measured surface tensions), and were 0.76 J/m² too high on average, most of all on nitrides, SiC and diamond, and their differences were worse than predicting none (1.04 against 0.54 J/m²). The dipole is unchecked. Where two metals' barriers were calculated to differ by 0.65 eV or more, the measured difference was typically a third of that, so a ranking of metals is the calculation's, and may not hold in real contacts. The 25 electron barriers that were calculated at 0.6 eV or less, with 1.5 eV or more for holes, were 0.5 eV too low on average. About a fifth of the library was added after this comparison: most of its magnets, ordered alloys and semimetals, every crystal of over 24 atoms, and those with Pr, Nd or a noble gas. Eleven electron barriers with those metals, seven of them Cr's, were then 0.77 eV off, or 0.43 without Cr on BN, which was 2.2 eV too low. Three more were stopped unfinished.", "properties": {"electron barrier": {"bar": "missed, with an error in a change of substrate of 0.63 eV, against a bar of 0.40 and 1.31 for predicting no change", "least_change_taken_as_resolved": "0.65 eV"}, "hole barrier": {"bar": "missed, with an error in a change of substrate of 0.80 eV, against a bar of 0.40 and 1.71 for predicting no change", "least_change_taken_as_resolved": "0.8 eV"}}, "failed": {"a barrier's change between two metals on one substrate": "an error of 0.44 eV, against a bar of 0.40 and 0.38 for predicting no change", "work of separation": "an error in a change of 1.04 J/m², against a bar of 0.45 and 0.54 for predicting no change"}}, "known_limit": "Against measurements of liquid metals on crystals with a gap, this method's works of separation did worse than predicting no change. They are those of ideal, clean faces, and can be many times the measured ones, above all on diamond, SiC and nitrides. Where our DFT code holds a lanthanide's 4f shell in the core, it uses pslibrary's PAW files with an added f projector. That projector was set by agreement with VASP, so a repeat in VASP isn't wholly independent.", "warnings": ["The 4f electrons of Sm are held in the core, as for a trivalent atom, by pslibrary's PAW files with an added f projector that was set by agreement with VASP.", "Nothing tests how far the two crystals would react in time, or whether this interface could be grown. Other faces, endings or oxygen contents can give very different values."], "caution": "Some of these results are doubtful; see the notes after them.", "substrate": {"formula": "SmSF", "space_group": "P4/nmm", "lattice_lengths_A": [3.866, 3.866, 6.854], "face": "(001)", "cells_in_the_ending": 1, "outer_planes_before_relaxing": "S, Sm at 0.9 Å, F₂ at 2.4 Å", "on_the_relaxed_bare_face": "each element's outermost atom lies at a depth of 0.0 Å for S, 0.9 Å for Sm and 2.5 Å for F", "hse06_gap_eV": 2.04, "r2scan_rvv10_gap_without_spin_orbit_coupling_eV": 1.6, "spin_orbit_coupling_included": true, "bare_ionisation_energy_eV": 7.13, "bare_electron_affinity_eV": 5.09}, "film": {"formula": "YbIn", "space_group": "Pm-3m", "lattice_lengths_A": [3.741, 3.741, 3.741], "face": "(100)", "cells_in_the_ending": 1, "outer_planes_before_relaxing": "Yb, In at 1.9 Å", "on_the_relaxed_bare_face": "each element's outermost atom lies at a depth of 0.0 Å for Yb and 1.8 Å for In", "note": "The lattice lengths are the unstrained crystal's, and the bare levels the strained film's.", "bare_work_function_eV": 2.93}, "fit": "1 cell of YbIn(100) on 1 of SmSF(001), with [001] along [100], in 14.9 Å² and 26 atoms; the film is strained by +3.4% and +3.4% in the plane and −4.1% along its normal", "values": {"electron_barrier_eV": -0.47, "hole_barrier_eV": 2.51, "work_of_separation_J_per_m2": 1.32, "shortest_distance_across_A": 2.88, "interface_dipole_eV": -1.69}, "standard_errors": {"electron_barrier_eV": 0.47, "hole_barrier_eV": 0.47, "interface_dipole_eV": 0.47}, "definitions": {"electron_barrier_eV": "The substrate's conduction edge less the Fermi level.", "hole_barrier_eV": "The Fermi level less the substrate's valence edge.", "work_of_separation_J_per_m2": "The energy to part the interface into two relaxed slabs, with the film still strained.", "shortest_distance_across_A": "The shortest distance between an atom of the substrate and one of the film.", "interface_dipole_eV": "How far joining raises the film's levels against the substrate's, from where a common vacuum level puts them.", "standard_errors": "Rough allowances for tied endings, a field in a slab, charge in r²SCAN's bands or a semimetal's gap on the k-mesh. They aren't statistical, and leave out the method's own error."}, "search": ["the learned potential PET-MAD, with D3's dispersion, relaxed 32 placings of 2 pairs of endings, and has a work of separation of 1.38 J/m² for this one", "SmSF ends, before relaxing and in one cell of its face, in S, Sm at 0.9 Å, F₂ at 2.4 Å", "YbIn ends, before relaxing and in one cell of its face, in Yb, In at 1.9 Å", "the potential has no spin, and was given Y in place of Sm and Ca in place of Yb"], "other_endings": ["in the same DFT with YbIn ending in In, Yb at 1.9 Å, which ranks 0.62 J/m² behind: electron barrier −0.43 eV, hole barrier 2.46 eV, dipole −0.44 eV and work of separation 0.69 J/m², with a bare work function of 4.22 eV for YbIn and In–S nearest across (its joined cell's furthest atom, of Yb, moved 0.22 Å; less sure, for charge in r²SCAN's own bands and a negative barrier)"], "bonding": "shortest distance across 2.88 Å (Yb–S, the film's atom first); contacts within 1.17 times their covalent radii and 0.7 Å of both atoms' shortest: Yb–S 13.4 per nm² at 2.88–2.89 Å", "structure": {"cell_A": [[3.866, 0.0, 0.0], [0.0, 3.866, 0.0], [0.0, 0.0, 48.0]], "symbols": "S Sm F F Sm S S Sm F F Sm S S Sm F F Sm S In Yb In Yb In Yb In Yb", "substrate_atoms": 18, "positions_from_the_learned_potential_A": [[1.94, 0.0, 7.16], [0.01, 1.93, 8.09], [0.01, 3.87, 9.6], [1.94, 1.93, 9.6], [1.93, 0.0, 11.12], [0.0, 1.93, 11.93], [1.93, 0.0, 13.94], [0.0, 1.93, 14.8], [0.0, 0.0, 16.36], [1.93, 1.93, 16.36], [1.93, 0.0, 17.92], [0.0, 1.93, 18.78], [1.93, 0.0, 20.8], [3.87, 1.93, 21.52], [0.01, 3.85, 23.18], [1.94, 1.93, 23.17], [1.94, 3.85, 24.53], [0.01, 1.92, 25.66], [1.94, 1.92, 40.84], [0.01, 3.85, 39.08], [1.94, 1.92, 37.27], [0.01, 3.86, 35.34], [1.94, 1.92, 33.55], [0.01, 3.85, 31.67], [1.94, 1.93, 29.77], [0.01, 3.85, 27.92]], "relaxed_positions_A": [[1.94, 0.0, 7.16], [0.01, 1.93, 8.09], [0.01, 3.87, 9.6], [1.94, 1.93, 9.6], [1.93, 0.0, 11.12], [0.0, 1.93, 11.93], [1.93, 0.0, 13.94], [0.0, 1.93, 14.8], [0.0, 0.0, 16.36], [1.93, 1.93, 16.36], [1.93, 0.0, 17.92], [0.0, 1.93, 18.78], [1.93, 0.0, 20.8], [3.87, 1.93, 21.58], [0.0, 3.86, 23.27], [1.93, 1.93, 23.22], [1.94, 3.86, 24.69], [0.0, 1.93, 25.81], [1.94, 1.92, 40.93], [0.01, 3.86, 39.17], [1.94, 1.92, 37.36], [0.0, 3.86, 35.44], [1.94, 1.92, 33.64], [0.0, 3.86, 31.73], [1.94, 1.92, 29.77], [0.0, 3.86, 27.95]], "largest_force_eV_per_A": 0.025}, "notes_on_the_results": {"warnings": ["The Fermi level has reached r²SCAN's own conduction band, whose carriers hold it back, so the barriers are less sure. The edges are read just behind the relaxed atoms.", "A negative barrier's size isn't reliable, since the edges were corrected after the charge had settled, and the k-mesh misses the band's extremum. It means that there is little or no barrier, and that the other is about the gap."]}, "run_times": ["structure search with the learned potential PET-MAD and D3 (26 atoms): 88 s on 16 vCPUs (AMD EPYC).", "r²SCAN+rVV10 potentials and edges of a bulk crystal in our DFT code (6 atoms): 4 s on 16 vCPUs (AMD EPYC).", "HSE06 band edges of a bulk crystal in our DFT code (6 atoms): 72 s on 16 vCPUs (Intel Xeon).", "r²SCAN+rVV10 relaxation of a slab in our DFT code, 4 runs (8 to 26 atoms): 34 to 577 s each on 16 vCPUs (Intel Xeon).", "r²SCAN+rVV10 single point of a slab in our DFT code, 4 runs (8 to 26 atoms): 35 to 322 s each on 16 vCPUs (Intel Xeon).", "r²SCAN+rVV10 relaxation of a slab in our DFT code (18 atoms): 66 s on 16 vCPUs (Intel Xeon).", "r²SCAN+rVV10 single point of a slab in our DFT code (18 atoms): 39 s on 16 vCPUs (Intel Xeon)."]}